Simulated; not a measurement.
{"material": "Pnma GdGaO₃(110) on R-3m Cs₂O(0001)", "family": "junctions of semiconductors and insulators", "design": {"substrate": "Cs2O", "film": "GdGaO3", "fit": 1}, "method": "One abrupt interface between two stoichiometric slabs in vacuum, at 0 K, with the film strained to the substrate. Indices are on the axes of each space group's standard setting. Each crystal was relaxed beforehand in r²SCAN+rVV10 in VASP. The learned potential PET-MAD ranked its faces and endings, and with D3 chose the arrangement, and but for magnetic metals and some other magnets set the film's thinning and inner displacements and each slab's far face, which DFT holds as they are. r²SCAN+rVV10 in our DFT code (PAW, 480 eV, dipole correction) relaxed up to 6 Å on each side of the interface, and the same atoms of each slab alone, for up to three pairs of endings. The values are those of the pair with the highest work of separation less the cost of its two cuts, which is the potential's less what the bare slabs gain in DFT. Band edges are those of the unstrained bulk crystals in HSE06, plus any spin–orbit shift from r²SCAN in VASP, lined up by the atoms' potentials in each slab's middle, and followed to the interface along any field there.", "check_against_measurements": {"summary": "The valence offsets were compared with published measurements on 103 pairs, whatever face was measured, and the conduction offsets on 40, many of them derived from measured gaps. They were 0.91 and 0.93 eV off (root mean square). Half of the valence offsets were within 0.38 eV, but 19 missed by over 1 eV, and the worst by 3.9 eV. Sorted afterwards, those with a face that is said to be made neutral by a partly filled plane, or with a warning of a field, did no better than predicting no change, and those with a gap of over 6 eV were about 1.2 eV off. The work and the dipole are unchecked. About a fifth of the library was added after this comparison: most of its magnets, ordered alloys and semimetals, every crystal of over 24 atoms, and those with Pr, Nd or a noble gas.", "properties": {"valence offset": {"bar": "missed, with a mean error in a change of 0.92 eV, against a bar of 0.35 and 1.76 for predicting no change", "least_change_taken_as_resolved": "0.95 eV"}, "conduction offset": {"bar": "missed, with a mean error in a change of 0.70 eV, against a bar of 0.35 and 1.42 for predicting no change", "least_change_taken_as_resolved": "0.95 eV"}}}, "known_limit": "Where our DFT code holds a lanthanide's 4f shell in the core, it uses pslibrary's PAW files with an added f projector. That projector was set by agreement with VASP, so a repeat in VASP isn't wholly independent. Our DFT code often warns that a k-mesh, which is shifted off Γ, lacks the crystal's symmetry. For 107 bulk crystals with that warning, the HSE06 gaps were within 0.1 eV of VASP's. Its effect on the slabs is untested.", "warnings": ["The 4f electrons of Gd are held in the core, as for a trivalent atom, by pslibrary's PAW files with an added f projector that was set by agreement with VASP.", "Nothing tests how far the two crystals would react in time, or whether this interface could be grown. Other faces, endings or oxygen contents can give very different values."], "caution": "Some of these results are doubtful; see the notes after them.", "substrate": {"formula": "Cs2O", "space_group": "R-3m", "lattice_lengths_A": [4.155, 4.155, 19.272], "face": "(0001)", "cells_in_the_ending": 1, "outer_planes_before_relaxing": "Cs, O at 1.5 Å", "on_the_relaxed_bare_face": "each element's outermost atom lies at a depth of 0.0 Å for Cs and 1.5 Å for O", "hse06_gap_eV": 2.27, "r2scan_rvv10_gap_without_spin_orbit_coupling_eV": 1.58, "spin_orbit_coupling_included": true, "bare_ionisation_energy_eV": 2.24, "bare_electron_affinity_eV": -0.03}, "film": {"formula": "GdGaO3", "space_group": "Pnma", "lattice_lengths_A": [5.528, 7.578, 5.285], "face": "(110)", "cells_in_the_ending": 1, "outer_planes_before_relaxing": "O₂, GdO at 0.5 Å, Ga₂ at 1.3 Å, GdO at 2.0 Å (the cut goes through a plane of GdO₄, and leaves it partly filled, with O₂)", "on_the_relaxed_bare_face": "each element's outermost atom lies at a depth of 0.0 Å for O, 0.4 Å for Gd and 1.1 Å for Ga", "note": "The lattice lengths are the unstrained crystal's, and the bare levels the strained film's.", "hse06_gap_eV": 5.82, "r2scan_rvv10_gap_without_spin_orbit_coupling_eV": 4.77, "spin_orbit_coupling_included": true, "bare_ionisation_energy_eV": 7.96, "bare_electron_affinity_eV": 2.14}, "fit": "2 cells of GdGaO₃(110) on 7 of Cs₂O(0001), with [1-1-1] along [41-50], in 104.6 Å² and 243 atoms; the film is strained by +4.0% and +1.5% in the plane and −1.5% along its normal", "values": {"valence_offset_eV": -3.92, "conduction_offset_eV": -0.36, "work_of_separation_J_per_m2": 0.7, "shortest_distance_across_A": 2.03, "interface_dipole_eV": 1.8, "alignment": "staggered (type II), with the lower conduction edge in GdGaO₃ and the higher valence edge in Cs₂O"}, "standard_errors": {"work_of_separation_J_per_m2": 0.02, "valence_offset_eV": 0.01, "conduction_offset_eV": 0.01, "interface_dipole_eV": 0.5, "shortest_distance_across_A": 0.01}, "definitions": {"valence_offset_eV": "The film's valence edge less the substrate's.", "conduction_offset_eV": "The film's conduction edge less the substrate's.", "work_of_separation_J_per_m2": "The energy to part the interface into two relaxed slabs, with the film still strained.", "shortest_distance_across_A": "The shortest distance between an atom of the substrate and one of the film.", "interface_dipole_eV": "How far joining raises the film's levels against the substrate's, from where a common vacuum level puts them.", "standard_errors": "Rough allowances for tied endings, a field in a slab, charge in r²SCAN's bands or a semimetal's gap on the k-mesh. They aren't statistical, and leave out the method's own error."}, "search": ["the learned potential PET-MAD, with D3's dispersion, relaxed 64 placings of 2 pairs of endings, and has a work of separation of 0.83 J/m² for this one", "Cs₂O ends, before relaxing and in one cell of its face, in Cs, O at 1.5 Å", "GdGaO₃ ends, before relaxing and in one cell of its face, in O₂, GdO at 0.5 Å, Ga₂ at 1.3 Å, GdO at 2.0 Å (the cut goes through a plane of GdO₄, and leaves it partly filled, with O₂)", "the potential has no spin, and was given Y in place of Gd"], "other_endings": ["in the same DFT with GdGaO₃ ending in GdO, O at 0.4 Å, O at 0.7 Å, Ga₂ at 1.4 Å (the cut goes through a plane of Gd₂O₄, and leaves it partly filled, with GdO₂), which ranks 0.01 J/m² behind: valence offset −3.94 eV, conduction offset −0.38 eV, dipole +0.80 eV and work of separation 0.74 J/m², with a bare ionisation energy of 6.97 eV for GdGaO₃ and Gd–O nearest across (its joined cell's furthest atom, of O, moved 2.30 Å; less sure, for a rearranged joined cell)", "another pair of endings ties with the first, in this ranking or in the potential's alone, so its values could have come first"], "bonding": "shortest distance across 2.03 Å (Gd–O, the film's atom first); contacts within 1.17 times their covalent radii and 0.7 Å of both atoms' shortest: Gd–O 1.0 per nm² at 2.03 Å, O–Cs 10.5 per nm² at 3.00–3.62 Å, Gd–Cs 1.0 per nm² at 3.31 Å, Ga–Cs 3.8 per nm² at 3.67–3.93 Å", "structure": {"cell_A": [[-2.077, 10.794, 0.0], [-8.309, -7.196, 0.0], [0.0, 0.0, 51.2]], "symbols": "Cs O Cs Cs O Cs Cs O Cs Cs O Cs Cs O Cs Cs O Cs Cs O Cs Cs O Cs Cs O Cs Cs O Cs Cs O Cs Cs O Cs Cs O Cs Cs O Cs Cs O Cs Cs O Cs Cs O Cs Cs O Cs Cs O Cs Cs O Cs Cs O Cs O O Gd O Ga Ga O Gd O O O O Gd O Ga Ga O Gd O O O O Gd O Ga Ga O Gd O O O O Gd O Ga Ga O Gd O O O O Gd O Ga Ga O Gd O O O O Gd O Ga Ga O Gd O O O O Gd O Ga Ga O Gd O O O O Gd O Ga Ga O Gd O O O O Gd O Ga Ga O Gd O O O O Gd O Ga Ga O Gd O O O O Gd O Ga Ga O Gd O O O O Gd O Ga Ga O Gd O O O O Gd O Ga Ga O Gd O O O O Gd O Ga Ga O Gd O O O O Gd O Ga Ga O Gd O O O O Gd O Ga Ga O Gd O O O O Gd O Ga Ga O Gd O O O O Gd O Ga Ga O Gd O O", "substrate_atoms": 63, "positions_from_the_learned_potential_A": [[-4.15, 0.0, 6.69], [-6.23, -1.18, 8.24], [-4.15, -2.4, 9.71], [-6.23, -1.2, 13.02], [-4.15, -2.4, 14.54], [-6.23, -3.6, 16.06], [-4.13, -2.37, 19.08], [-6.29, -3.64, 20.38], [-5.72, -1.33, 22.21], [-6.23, 3.6, 6.69], [-8.31, 2.41, 8.24], [-6.22, 1.2, 9.71], [-8.31, 2.4, 13.02], [-6.23, 1.2, 14.54], [-8.31, 0.0, 16.06], [-6.51, 1.29, 19.29], [-8.36, -0.18, 22.68], [-8.05, 2.73, 22.73], [-2.07, 3.6, 6.69], [-4.16, 2.41, 8.24], [-2.07, 1.2, 9.71], [-4.15, 2.4, 13.02], [-2.08, 1.2, 14.54], [-4.15, 0.0, 16.06], [-1.91, 1.07, 19.17], [-4.33, 0.2, 20.14], [-4.08, 2.22, 21.91], [-4.15, 7.2, 6.69], [-6.23, 6.01, 8.24], [-4.15, 4.8, 9.71], [-6.23, 6.0, 13.02], [-4.15, 4.8, 14.54], [-6.23, 3.6, 16.06], [-4.2, 4.89, 19.17], [-6.2, 3.59, 20.54], [-6.32, 6.07, 22.17], [-6.23, -3.6, 6.69], [-8.31, -4.78, 8.24], [-8.3, 4.8, 9.71], [-8.31, -4.8, 13.02], [-8.31, 4.8, 14.54], [-10.39, 3.6, 16.06], [-8.44, 4.71, 19.27], [-2.09, 10.69, 20.94], [-8.32, -4.69, 22.35], [-8.3, 0.0, 6.69], [-2.08, 6.01, 8.24], [-8.3, -2.4, 9.71], [-2.08, 6.0, 13.02], [-8.31, -2.4, 14.54], [-2.08, 3.6, 16.06], [-8.32, -2.19, 19.5], [-2.06, 3.57, 20.26], [-2.55, 5.83, 22.43], [-10.38, 3.6, 6.69], [-2.08, -1.18, 8.24], [-2.07, 8.4, 9.71], [-2.08, -1.2, 13.02], [-2.08, 8.4, 14.54], [-4.15, 7.2, 16.06], [-2.05, 8.41, 19.67], [-4.28, 7.41, 20.67], [-1.89, -1.17, 22.7], [-2.19, 6.11, 44.51], [-5.13, 5.54, 44.09], [-4.56, 3.44, 43.96], [-2.22, 2.69, 43.89], [-6.6, -2.45, 42.97], [-3.56, 6.25, 43.37], [-6.69, -4.28, 42.79], [-6.5, 6.01, 42.41], [-8.24, -1.75, 42.31], [-3.3, 4.75, 42.11], [-1.83, 7.41, 42.04], [-8.76, 3.7, 42.09], [-1.32, 3.75, 42.05], [-0.93, 1.34, 41.76], [-7.33, -5.46, 41.16], [-8.51, -0.17, 41.02], [-7.56, 5.62, 40.42], [-3.27, 6.64, 40.28], [-8.03, -3.85, 40.25], [-2.57, 3.1, 40.06], [-1.19, 5.77, 39.88], [-4.74, 4.95, 39.81], [-1.94, 0.92, 39.71], [-7.78, -6.73, 39.58], [-6.28, 5.81, 38.92], [-1.09, 4.01, 38.92], [-2.7, 7.55, 38.26], [-8.53, -0.12, 38.08], [-5.76, -4.11, 37.97], [-1.01, 2.28, 37.84], [-7.96, -2.32, 37.8], [-2.47, 4.69, 37.67], [-7.23, -5.81, 37.56], [-5.03, 6.03, 37.39], [-3.12, 6.36, 36.72], [-6.24, -2.63, 36.72], [-9.52, -0.51, 36.05], [-1.09, 4.14, 35.89], [-7.93, 4.43, 35.77], [-0.36, 0.65, 35.65], [-7.31, -3.95, 35.61], [-2.56, 2.44, 35.48], [-1.87, 9.24, 35.36], [-3.54, 5.17, 35.19], [-8.27, -0.29, 34.53], [-7.23, -5.68, 34.52], [-8.84, -2.14, 33.86], [-6.37, -2.62, 33.68], [-1.52, 7.78, 33.57], [-9.23, 3.38, 33.44], [-5.8, -4.82, 33.4], [-8.61, -5.0, 33.27], [-2.99, 6.08, 33.16], [-2.87, 3.53, 32.99], [-0.96, 3.86, 32.32], [-6.15, 5.66, 32.33], [-7.36, -3.01, 31.66], [-7.23, -5.56, 31.49], [-1.61, 5.53, 31.38], [-4.43, 5.34, 31.25], [-3.07, 7.94, 31.21], [-0.4, -0.06, 31.08], [-3.86, 3.14, 30.96], [-1.38, 2.67, 30.79], [-6.1, -2.77, 30.16], [-2.98, 6.21, 30.15], [-6.7, -4.62, 29.5], [-6.27, 5.7, 29.34], [-7.6, -1.91, 29.19], [-2.91, 4.5, 29.1], [-1.5, 7.09, 28.98], [-8.56, 3.26, 28.74], [-0.82, 3.61, 28.76], [-0.65, 0.94, 28.57], [-7.1, -5.81, 28.07], [-8.04, -0.43, 27.89], [-7.34, 5.15, 27.32], [-2.83, 6.34, 27.11], [-7.8, -4.34, 26.95], [-2.31, 2.8, 26.99], [-9.14, -1.84, 26.96], [-4.31, 4.74, 26.68], [-1.78, 0.54, 26.6], [-2.1, 10.62, 25.49], [-6.0, 5.33, 25.93], [-8.92, -3.28, 25.69], [-2.22, 7.27, 25.17], [-8.05, -0.42, 24.68], [-7.38, -2.57, 24.89], [-1.93, 3.78, 24.46], [-6.35, 2.51, 44.51], [-9.29, 1.94, 44.09], [-8.71, -0.15, 43.96], [-6.37, -0.91, 43.89], [-2.44, 1.14, 42.97], [-7.71, 2.65, 43.37], [-2.53, -0.68, 42.79], [-2.34, 9.6, 42.41], [-4.09, 1.85, 42.31], [-7.45, 1.15, 42.11], [-5.98, 3.81, 42.04], [-4.61, 7.3, 42.09], [-5.48, 0.15, 42.05], [-5.08, -2.26, 41.76], [-3.18, -1.86, 41.16], [-4.36, 3.43, 41.02], [-3.4, 9.21, 40.42], [-7.42, 3.05, 40.28], [-3.87, -0.26, 40.25], [-6.73, -0.5, 40.06], [-5.34, 2.17, 39.88], [-8.9, 1.35, 39.81], [-6.09, -2.68, 39.71], [-3.62, -3.13, 39.58], [-2.13, 9.41, 38.92], [-5.24, 0.41, 38.92], [-6.85, 3.96, 38.26], [-4.38, 3.48, 38.08], [-1.6, -0.51, 37.97], [-5.17, -1.32, 37.84], [-3.81, 1.28, 37.8], [-6.62, 1.09, 37.67], [-3.08, -2.21, 37.56], [-9.19, 2.44, 37.39], [-7.28, 2.76, 36.72], [-2.08, 0.96, 36.72], [-5.37, 3.09, 36.05], [-5.24, 0.54, 35.89], [-3.78, 8.03, 35.77], [-4.51, -2.95, 35.65], [-3.15, -0.35, 35.61], [-6.72, -1.16, 35.48], [-6.02, 5.64, 35.36], [-7.7, 1.57, 35.19], [-4.12, 3.31, 34.53], [-3.08, -2.09, 34.52], [-4.69, 1.46, 33.86], [-2.21, 0.98, 33.68], [-5.67, 4.18, 33.57], [-5.08, 6.97, 33.44], [-1.64, -1.22, 33.4], [-4.46, -1.41, 33.27], [-7.14, 2.49, 33.16], [-7.02, -0.06, 32.99], [-5.11, 0.26, 32.32], [-2.0, 9.26, 32.33], [-3.2, 0.59, 31.66], [-3.08, -1.96, 31.49], [-5.77, 1.93, 31.38], [-8.58, 1.75, 31.25], [-7.22, 4.34, 31.21], [-4.55, -3.66, 31.08], [-8.01, -0.46, 30.96], [-5.53, -0.93, 30.79], [-1.94, 0.83, 30.18], [-7.13, 2.61, 30.13], [-2.55, -1.01, 29.52], [-2.1, 9.28, 29.35], [-3.47, 1.68, 29.24], [-7.07, 0.92, 29.04], [-5.66, 3.5, 29.01], [-4.4, 6.87, 28.78], [-4.97, 0.01, 28.8], [-4.81, -2.71, 28.57], [-2.95, -2.21, 28.1], [-3.92, 3.18, 28.05], [-3.19, 8.82, 27.37], [-7.0, 2.7, 27.06], [-3.63, -0.76, 27.01], [-6.31, -0.75, 26.98], [-4.96, 1.82, 26.99], [-8.49, 1.13, 26.57], [-5.94, -2.99, 26.56], [-6.21, 7.06, 25.57], [-1.9, 8.89, 25.91], [-4.88, 0.24, 25.79], [-6.16, 3.71, 25.11], [-3.8, 3.01, 25.19], [-3.27, 0.92, 24.97], [-6.09, 0.55, 24.51]], "relaxed_positions_A": [[-4.15, 0.0, 6.69], [-6.23, -1.18, 8.24], [-4.15, -2.4, 9.71], [-6.23, -1.2, 13.02], [-4.15, -2.4, 14.54], [-6.23, -3.6, 16.06], [-4.13, -2.37, 19.18], [-6.22, -3.55, 20.71], [-5.58, -1.34, 22.37], [-6.23, 3.6, 6.69], [-8.31, 2.41, 8.24], [-6.22, 1.2, 9.71], [-8.31, 2.4, 13.02], [-6.23, 1.2, 14.54], [-8.31, 0.0, 16.06], [-6.52, 1.32, 19.34], [-8.26, -0.19, 22.67], [-8.08, 2.78, 22.7], [-2.07, 3.6, 6.69], [-4.16, 2.41, 8.24], [-2.07, 1.2, 9.71], [-4.15, 2.4, 13.02], [-2.08, 1.2, 14.54], [-4.15, 0.0, 16.06], [-1.94, 1.09, 19.23], [-4.35, 0.19, 20.3], [-4.09, 2.22, 21.97], [-4.15, 7.2, 6.69], [-6.23, 6.01, 8.24], [-4.15, 4.8, 9.71], [-6.23, 6.0, 13.02], [-4.15, 4.8, 14.54], [-6.23, 3.6, 16.06], [-4.21, 4.87, 19.22], [-6.21, 3.63, 20.69], [-6.27, 6.04, 22.31], [-6.23, -3.6, 6.69], [-8.31, -4.78, 8.24], [-8.3, 4.8, 9.71], [-8.31, -4.8, 13.02], [-8.31, 4.8, 14.54], [-10.39, 3.6, 16.06], [-8.4, 4.82, 19.36], [-2.03, 10.68, 20.96], [-8.34, -4.69, 22.37], [-8.3, 0.0, 6.69], [-2.08, 6.01, 8.24], [-8.3, -2.4, 9.71], [-2.08, 6.0, 13.02], [-8.31, -2.4, 14.54], [-2.08, 3.6, 16.06], [-8.25, -2.18, 19.62], [-2.05, 3.58, 20.41], [-2.51, 5.79, 22.36], [-10.38, 3.6, 6.69], [-2.08, -1.18, 8.24], [-2.07, 8.4, 9.71], [-2.08, -1.2, 13.02], [-2.08, 8.4, 14.54], [-4.15, 7.2, 16.06], [-2.11, 8.42, 19.59], [-4.26, 7.42, 20.82], [-1.8, -1.22, 22.68], [-2.21, 6.04, 44.57], [-5.15, 5.48, 44.15], [-4.58, 3.38, 44.02], [-2.24, 2.62, 43.95], [-6.62, -2.52, 43.03], [-3.58, 6.18, 43.43], [-6.71, -4.34, 42.85], [-6.51, 5.94, 42.47], [-8.26, -1.81, 42.36], [-3.31, 4.68, 42.17], [-1.84, 7.34, 42.1], [-8.78, 3.63, 42.15], [-1.34, 3.68, 42.11], [-0.94, 1.27, 41.82], [-7.35, -5.53, 41.22], [-8.53, -0.24, 41.08], [-7.58, 5.55, 40.48], [-3.29, 6.58, 40.34], [-8.05, -3.92, 40.31], [-2.59, 3.03, 40.12], [-1.2, 5.7, 39.94], [-4.76, 4.88, 39.87], [-1.96, 0.85, 39.77], [-7.79, -6.8, 39.64], [-6.3, 5.74, 38.98], [-1.1, 3.94, 38.98], [-2.72, 7.49, 38.32], [-8.55, -0.18, 38.14], [-5.78, -4.18, 38.02], [-1.03, 2.21, 37.9], [-7.98, -2.38, 37.86], [-2.48, 4.62, 37.73], [-7.25, -5.88, 37.62], [-5.05, 5.97, 37.45], [-3.14, 6.29, 36.78], [-6.26, -2.7, 36.78], [-9.54, -0.58, 36.11], [-1.1, 4.07, 35.95], [-7.95, 4.37, 35.83], [-0.38, 0.58, 35.71], [-7.33, -4.02, 35.67], [-2.58, 2.37, 35.54], [-1.88, 9.17, 35.42], [-3.56, 5.1, 35.25], [-8.29, -0.35, 34.58], [-7.25, -5.75, 34.58], [-8.86, -2.21, 33.92], [-6.38, -2.68, 33.74], [-1.53, 7.71, 33.63], [-9.25, 3.31, 33.5], [-5.82, -4.88, 33.46], [-8.63, -5.07, 33.33], [-3.01, 6.02, 33.22], [-2.88, 3.47, 33.05], [-0.97, 3.79, 32.38], [-6.17, 5.59, 32.38], [-7.37, -3.08, 31.71], [-7.25, -5.63, 31.55], [-1.63, 5.46, 31.44], [-4.44, 5.28, 31.31], [-3.08, 7.87, 31.27], [-0.42, -0.13, 31.14], [-3.87, 3.08, 31.02], [-1.4, 2.6, 30.85], [-6.11, -2.83, 30.21], [-3.0, 6.15, 30.18], [-6.68, -4.66, 29.52], [-6.28, 5.62, 29.38], [-7.58, -1.98, 29.2], [-2.93, 4.44, 29.18], [-1.54, 6.99, 29.07], [-8.53, 3.23, 28.78], [-0.84, 3.54, 28.8], [-0.63, 0.93, 28.64], [-7.1, -5.87, 28.07], [-8.05, -0.46, 27.95], [-7.37, 5.14, 27.3], [-2.83, 6.34, 27.12], [-7.8, -4.38, 26.98], [-2.32, 2.77, 27.03], [-9.13, -1.86, 27.0], [-4.31, 4.69, 26.82], [-1.83, 0.54, 26.67], [-1.93, 10.69, 25.79], [-5.91, 5.41, 26.08], [-8.84, -3.29, 25.73], [-2.2, 7.31, 25.12], [-8.13, -0.4, 24.69], [-7.3, -2.55, 24.97], [-1.89, 3.83, 24.56], [-6.36, 2.44, 44.57], [-9.3, 1.88, 44.15], [-8.73, -0.22, 44.02], [-6.39, -0.98, 43.95], [-2.46, 1.08, 43.03], [-7.73, 2.58, 43.43], [-2.55, -0.74, 42.85], [-2.36, 9.54, 42.47], [-4.11, 1.78, 42.36], [-7.47, 1.09, 42.17], [-6.0, 3.75, 42.1], [-4.62, 7.23, 42.15], [-5.49, 0.08, 42.11], [-5.1, -2.32, 41.82], [-3.19, -1.93, 41.22], [-4.38, 3.36, 41.08], [-3.42, 9.15, 40.48], [-7.44, 2.98, 40.34], [-3.89, -0.32, 40.31], [-6.74, -0.56, 40.12], [-5.36, 2.1, 39.94], [-8.91, 1.28, 39.87], [-6.11, -2.75, 39.77], [-3.64, -3.2, 39.64], [-2.14, 9.34, 38.98], [-5.26, 0.35, 38.98], [-6.87, 3.89, 38.32], [-4.39, 3.41, 38.14], [-1.62, -0.58, 38.02], [-5.18, -1.39, 37.9], [-3.83, 1.21, 37.86], [-6.64, 1.03, 37.73], [-3.09, -2.28, 37.62], [-9.2, 2.37, 37.45], [-7.29, 2.7, 36.78], [-2.1, 0.9, 36.78], [-5.38, 3.02, 36.11], [-5.26, 0.47, 35.95], [-3.79, 7.96, 35.83], [-4.53, -3.02, 35.71], [-3.17, -0.42, 35.67], [-6.73, -1.22, 35.54], [-6.04, 5.57, 35.42], [-7.72, 1.5, 35.25], [-4.13, 3.24, 34.58], [-3.09, -2.15, 34.58], [-4.71, 1.39, 33.92], [-2.23, 0.92, 33.74], [-5.69, 4.12, 33.63], [-5.1, 6.91, 33.5], [-1.66, -1.29, 33.46], [-4.47, -1.47, 33.33], [-7.16, 2.42, 33.22], [-7.04, -0.13, 33.05], [-5.13, 0.2, 32.38], [-2.01, 9.19, 32.38], [-3.22, 0.52, 31.71], [-3.09, -2.03, 31.55], [-5.78, 1.87, 31.44], [-8.6, 1.68, 31.31], [-7.24, 4.28, 31.27], [-4.57, -3.72, 31.14], [-8.03, -0.52, 31.02], [-5.55, -1.0, 30.85], [-1.94, 0.75, 30.21], [-7.14, 2.54, 30.11], [-2.53, -1.06, 29.53], [-2.12, 9.22, 29.35], [-3.42, 1.63, 29.27], [-7.11, 0.81, 29.14], [-5.65, 3.43, 29.12], [-4.4, 6.84, 28.88], [-4.95, -0.04, 28.89], [-4.81, -2.65, 28.72], [-3.01, -2.33, 27.99], [-3.93, 3.15, 28.1], [-3.25, 8.76, 27.35], [-7.03, 2.62, 26.81], [-3.69, -0.76, 27.05], [-6.31, -0.74, 27.04], [-4.96, 1.86, 27.08], [-8.64, 1.06, 26.78], [-5.94, -2.98, 26.73], [-5.83, 7.22, 26.24], [-1.93, 8.9, 25.96], [-4.98, 0.3, 25.89], [-6.1, 3.94, 25.05], [-3.81, 3.04, 25.16], [-3.41, 0.88, 24.99], [-6.4, 1.04, 24.97]], "largest_force_eV_per_A": 0.059}, "notes_on_the_results": {"warnings": ["GdGaO₃'s bare levels, and so the dipole, are those of its partly filled plane, and may be far from a real surface's. So may the line-up, where the crystals hardly bond.", "The joined cell has rearranged, moving an atom of O in Cs₂O by 1.7 Å, and another search could end elsewhere."]}, "run_times": ["structure search with the learned potential PET-MAD and D3 (243 atoms): 1,182 s on 16 vCPUs (AMD EPYC).", "r²SCAN+rVV10 potentials and edges of a bulk crystal in our DFT code (3 atoms): 3 s on 16 vCPUs (AMD EPYC).", "HSE06 band edges of a bulk crystal in our DFT code (3 atoms): 13 s on 16 vCPUs (Intel Xeon).", "r²SCAN+rVV10 potentials and edges of a bulk crystal in our DFT code (20 atoms): 6 s on 16 vCPUs (AMD EPYC).", "HSE06 band edges of a bulk crystal in our DFT code (20 atoms): 21 s on 60 vCPUs (AMD EPYC).", "r²SCAN+rVV10 relaxation of a slab in our DFT code, 7 runs (63 to 243 atoms): 275 to 14,868 s each on 16 vCPUs (AMD EPYC, Intel Xeon).", "r²SCAN+rVV10 single point of a slab in our DFT code, 5 runs (63 to 243 atoms): 166 to 4,591 s each on 16 vCPUs (Intel Xeon)."]}